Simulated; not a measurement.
{"subject": "Diffusion of W along the Σ9 (221)[1-10] symmetric tilt boundary of Rh (fcc)", "series": ["Solutes and the host's own atoms diffusing along the Σ9 (221)[1-10] symmetric tilt boundary of Rh (fcc), in which the moving element changes", "Diffusion of W along grain boundaries of Rh (fcc), in which the boundary changes", "Diffusion of W along the Σ9 (221)[1-10] symmetric tilt boundary of metals, in which the host changes"], "method": "Plane-wave PAW r²SCAN, at a cutoff of 450 eV, with no spin–orbit coupling, zero-point energy, tunnelling or entropy. The periodic cell has 152 sites and one defect, 9.7 Å from its images. Its size is fixed, as are the atoms at its second boundary, 12.3 Å away. The perfect crystal's cell has 108 sites, and meshes that are about as dense. A learned potential proposed the defect's forms and the hops between them, some of several atoms at once, within about 4.5 Å of the boundary. An optimiser of ours then relaxed on r²SCAN's forces the forms that might be lowest, and the forms and saddles of the lowest routes, aiming at 0.03 eV/Å, on 4 k-points and with a Gaussian smearing of 0.25 eV. Those runs had no spin. It passed by those of the host's hops that the potential, corrected by the case's DFT results, put about 0.3 eV or more under their route's top. For some lesser hop it found only a path that stays under the route's top, and no saddle. Hops in which atoms pass from site to site in a ring round the cell were left out. Each relaxed hop was traced from end to end, in steps that move no atom by more than about 1 Å, so a short one may have no points but its ends and its top. No frequencies were calculated. Each energy is a single point on 28 k-points, with a search for lower electronic states, extrapolated from a smearing of 0.15 eV. There the program solves a few k-points and interpolates to the rest, and the search's trials take a coarser mesh. The other methods are such single points on r²SCAN's deciding structures, on 28 k-points, scaled to their own volume of Rh: PBEsol (360 eV, lengths × 0.9943) and RPBE (360 eV, lengths × 1.0142). Lengths, charges and moments are r²SCAN's. A route is a chain of hops that carries W on without end, at least partly along the named direction, and its migration barrier is its highest point over that defect's lowest form. A guest and its vacancy or extra atom travel together, within about half the cell's width, so routes on which they part are left out. Each activation energy counts from the lowest state in its own cell, so where the boundary binds the mover it can have a higher one than the crystal and still carry more. An activation energy adds the cost of forming that defect from the lowest state of W in the same cell, with the host's atoms taken from or given to the perfect crystal.", "known_errors": "In random cases without a gap, a second search, twice as hard and on another potential, changed the easiest direction's value by 0.03 eV on average (2% of the mean value), and by over 0.1 eV in 4 of 32, and the other direction's by 0.02 eV on average (1% of the mean value), and by over 0.1 eV in 3 of 32. In tests, mostly of metals' grain boundaries, a new search in a cell of about twice the area changed the easiest direction's value by 0.15 eV on average (8% of the mean value), and by over 0.1 eV in 7 of 12, and the other direction's by 0.13 eV on average (6% of the mean value), and by over 0.1 eV in 3 of 11. One ordered boundary or interface at 0 K isn't a real one, which is more disordered and has many routes.", "lab_check": "This sort missed its lab check, of activation energies in metals. Differences between guests in one metal were off by 0.41 eV, or 148% of their measured size. Differences between metals' self-diffusion were off by 0.50 eV, or 54% of their measured size. Most guests' measurements are of the triple product, which includes segregation, and were compared with the route's top over the guest in the perfect crystal. The median of three of our higher-energy boundaries stood for a polycrystal. Each was taken in its easiest direction, though a real polycrystal needs the harder ones too.", "clean_boundary": {"method": "r²SCAN", "crystal": "fcc", "sigma": 9, "disorientation_deg": 38.94, "energy_J_m2": 1.179, "excess_volume_A": 0.27, "work_of_separation_J_m2": 3.84, "roomiest_hole_radius_A": 2.08, "roomiest_hole_radius_in_the_bulk_A": 1.9, "repeat_in_coincidence_cells": 1, "found_by": "A search of 1,850 trials on interatomic potentials, ranked by the learned PET-MAD, varied the grains' slide, the boundary's number of atoms and its repeat, at the crystal's composition. r²SCAN relaxed the lowest candidates, and this is the lowest of those that ended soundly, or the simplest that ties with it."}, "in_the_perfect_crystal": [{"defect": "W on a site", "searched": {"PET-MAD": {"starts": 5, "forms": 1}, "r²SCAN": {"forms": 1}}, "forms": [{"form": "A", "W": {"neighbours_A": {"Rh": [2.67, 2.67, 2.67, 2.67, 2.67, 2.67, 2.67, 2.67, 2.67, 2.67, 2.67, 2.67]}, "next_atom_beyond_those_A": 3.8, "Voronoi_volume_A3": 13.5, "from_the_nearest_Rh_site_A": 0.0, "Bader_charge_e": 1.19}, "over_the_lowest_form_eV": {"r²SCAN": 0.0}}], "lowest_form_over_the_lowest_state_of_W_here_eV": {"r²SCAN": 0.0, "PBEsol": 0.0, "RPBE": 0.0}}, {"defect": "W in place of Rh, with one Rh vacancy", "searched": {"PET-MAD": {"starts": 20, "forms": 6, "paths": 12}, "r²SCAN": {"forms": 3, "paths": 1}}, "forms": [{"form": "A", "W": {"neighbours_A": {"Rh": [2.65, 2.65, 2.65, 2.65, 2.67, 2.67, 2.68, 2.69, 2.69, 2.69, 2.69, 2.72]}, "next_atom_beyond_those_A": 3.78, "Voronoi_volume_A3": 13.5, "from_the_nearest_Rh_site_A": 0.04, "Bader_charge_e": 1.2}, "emptiest_Rh_site_before_it_was_emptied": {"neighbours_A": {"Rh": [2.69, 2.69, 2.69, 2.69, 2.69, 2.69, 2.69, 2.69, 2.69, 2.69, 2.69, 2.69]}, "next_atom_beyond_those_A": 3.8, "Voronoi_volume_A3": 13.7}, "nearest_atom_to_that_site_now_A": 2.64, "W_to_that_A": 5.33, "over_the_lowest_form_eV": {"r²SCAN": 0.0}}, {"form": "B", "W": {"neighbours_A": {"Rh": [2.67, 2.67, 2.67, 2.67, 2.67, 2.67, 2.67, 2.67, 2.67, 2.67, 2.67, 2.67]}, "next_atom_beyond_those_A": 3.8, "Voronoi_volume_A3": 13.5, "from_the_nearest_Rh_site_A": 0.0, "Bader_charge_e": 1.19}, "emptiest_Rh_site_before_it_was_emptied": {"neighbours_A": {"Rh": [2.69, 2.69, 2.69, 2.69, 2.69, 2.69, 2.69, 2.69, 2.69, 2.69, 2.69, 2.69]}, "next_atom_beyond_those_A": 3.8, "Voronoi_volume_A3": 13.7}, "nearest_atom_to_that_site_now_A": 2.63, "W_to_that_A": 7.11, "over_the_lowest_form_eV": {"r²SCAN": 0.05}}, {"form": "C", "W": {"neighbours_A": {"Rh": [2.62, 2.62, 2.62, 2.62, 2.67, 2.67, 2.67, 2.69, 2.69, 2.69, 2.69]}, "next_atom_beyond_those_A": 3.75, "Voronoi_volume_A3": 14.3, "from_the_nearest_Rh_site_A": 0.04, "Bader_charge_e": 1.18}, "emptiest_Rh_site_before_it_was_emptied": {"neighbours_A": {"Rh": [2.69, 2.69, 2.69, 2.69, 2.69, 2.69, 2.69, 2.69, 2.69, 2.69, 2.69, 2.69]}, "next_atom_beyond_those_A": 3.8, "Voronoi_volume_A3": 13.7}, "nearest_atom_to_that_site_now_A": 2.62, "W_to_that_A": 2.65, "over_the_lowest_form_eV": {"r²SCAN": 0.16}}], "lowest_form_over_the_lowest_state_of_W_here_eV": {"r²SCAN": 1.73, "PBEsol": 1.96, "RPBE": 1.62}, "main_hops": [{"hop": 1, "between_forms": ["C", "C"], "atoms_that_move_A": [["W", 2.61]], "W_at_the_top": {"neighbours_A": {"Rh": [2.43, 2.43, 2.43, 2.43, 2.89, 2.89, 2.91, 2.91]}, "next_atom_beyond_those_A": 3.53, "Voronoi_volume_A3": 16.9, "Bader_charge_e": 1.17}, "top_over_its_two_ends_eV": {"r²SCAN": [2.28, 2.28]}, "top_over_the_lowest_form_eV": {"r²SCAN": 2.44}}], "lowest_route_in_any_direction": {"hops_in_a_repeat": 4, "repeat_A": 2.69, "highest_hop": 1, "migration_barrier_eV": {"r²SCAN": 2.44, "PBEsol": 2.48, "RPBE": 2.28}}}, {"defect": "W as an interstitial, or on a site beside an interstitial Rh atom", "not_calculated": "The learned potential put this defect's forms, and any routes that it found, over 1 eV above another's."}], "at_the_boundary": [{"defect": "W on a site", "searched": {"PET-MAD": {"starts": 23, "forms": 7}, "r²SCAN": {"forms": 3}}, "forms": [{"form": "A", "W": {"height_A": 3.55, "neighbours_A": {"Rh": [2.62, 2.65, 2.66, 2.67, 2.67, 2.67, 2.67, 2.67, 2.67, 2.72, 2.72, 2.73]}, "next_atom_beyond_those_A": 3.75, "Voronoi_volume_A3": 13.5, "from_the_nearest_Rh_site_A": 0.06, "Bader_charge_e": 1.2}, "over_the_lowest_form_eV": {"r²SCAN": 0.0}}], "lowest_form_over_the_lowest_state_of_W_here_eV": {"r²SCAN": 0.0, "PBEsol": 0.0, "RPBE": 0.0}}, {"defect": "W in place of Rh, with one Rh vacancy", "searched": {"PET-MAD": {"starts": 176, "forms": 146, "paths": 202}, "r²SCAN": {"forms": 16, "paths": 10, "further_tops_looked_at": 5}}, "forms": [{"form": "A", "W": {"height_A": 3.53, "neighbours_A": {"Rh": [2.61, 2.65, 2.65, 2.66, 2.67, 2.67, 2.67, 2.67, 2.68, 2.71, 2.73, 2.73]}, "next_atom_beyond_those_A": 3.76, "Voronoi_volume_A3": 13.5, "from_the_nearest_Rh_site_A": 0.08, "Bader_charge_e": 1.19}, "emptiest_Rh_site_before_it_was_emptied": {"height_A": 1.1, "neighbours_A": {"Rh": [2.49, 2.6, 2.6, 2.67, 2.67, 2.69, 2.69, 2.69, 2.76, 2.76]}, "next_atom_beyond_those_A": 3.26, "Voronoi_volume_A3": 14.9}, "nearest_atom_to_that_site_now_A": 2.35, "W_to_that_A": 3.74, "over_the_lowest_form_eV": {"r²SCAN": 0.0}}, {"form": "B", "W": {"height_A": 3.52, "neighbours_A": {"Rh": [2.6, 2.63, 2.66, 2.66, 2.66, 2.68, 2.68, 2.68, 2.7, 2.71, 2.73, 2.74]}, "next_atom_beyond_those_A": 3.75, "Voronoi_volume_A3": 13.6, "from_the_nearest_Rh_site_A": 0.1, "Bader_charge_e": 1.2}, "emptiest_Rh_site_before_it_was_emptied": {"height_A": 0.55, "neighbours_A": {"Rh": [2.49, 2.6, 2.6, 2.62, 2.64, 2.64, 2.65, 2.65, 2.69, 2.69]}, "next_atom_beyond_those_A": 3.67, "Voronoi_volume_A3": 14.1}, "nearest_atom_to_that_site_now_A": 1.72, "W_to_that_A": 4.95, "host_atoms_well_off_their_sites": 1, "over_the_lowest_form_eV": {"r²SCAN": 0.05}}, {"form": "C", "W": {"height_A": 3.52, "neighbours_A": {"Rh": [2.64, 2.65, 2.65, 2.66, 2.66, 2.67, 2.67, 2.67, 2.68, 2.71, 2.73, 2.73]}, "next_atom_beyond_those_A": 3.76, "Voronoi_volume_A3": 13.5, "from_the_nearest_Rh_site_A": 0.09, "Bader_charge_e": 1.2}, "emptiest_Rh_site_before_it_was_emptied": {"height_A": 0.55, "neighbours_A": {"Rh": [2.49, 2.6, 2.6, 2.62, 2.64, 2.64, 2.65, 2.65, 2.69, 2.69]}, "next_atom_beyond_those_A": 3.67, "Voronoi_volume_A3": 14.1}, "nearest_atom_to_that_site_now_A": 1.7, "W_to_that_A": 4.5, "host_atoms_well_off_their_sites": 1, "over_the_lowest_form_eV": {"r²SCAN": 0.09}}, {"form": "D", "W": {"height_A": 0.52, "neighbours_A": {"Rh": [2.49, 2.53, 2.57, 2.58, 2.59, 2.62, 2.62, 2.64, 2.7, 2.76]}, "next_atom_beyond_those_A": 3.66, "Voronoi_volume_A3": 13.6, "from_the_nearest_Rh_site_A": 0.15, "Bader_charge_e": 1.16}, "emptiest_Rh_site_before_it_was_emptied": {"height_A": 0.55, "neighbours_A": {"Rh": [2.49, 2.6, 2.6, 2.62, 2.64, 2.64, 2.65, 2.65, 2.69, 2.69]}, "next_atom_beyond_those_A": 3.67, "Voronoi_volume_A3": 14.1}, "nearest_atom_to_that_site_now_A": 1.72, "W_to_that_A": 4.24, "host_atoms_well_off_their_sites": 1, "over_the_lowest_form_eV": {"r²SCAN": 0.25}}, {"form": "E", "W": {"height_A": 0.47, "neighbours_A": {"Rh": [2.54, 2.55, 2.55, 2.56, 2.63, 2.64, 2.64, 2.71, 2.71]}, "next_atom_beyond_those_A": 3.61, "Voronoi_volume_A3": 16.4, "from_the_nearest_Rh_site_A": 0.09, "Bader_charge_e": 1.14}, "emptiest_Rh_site_before_it_was_emptied": {"height_A": 1.1, "neighbours_A": {"Rh": [2.49, 2.6, 2.6, 2.67, 2.67, 2.69, 2.69, 2.69, 2.76, 2.76]}, "next_atom_beyond_those_A": 3.26, "Voronoi_volume_A3": 14.9}, "nearest_atom_to_that_site_now_A": 2.41, "W_to_that_A": 2.41, "over_the_lowest_form_eV": {"r²SCAN": 0.35}}, {"form": "F", "W": {"height_A": 1.07, "neighbours_A": {"Rh": [2.47, 2.54, 2.57, 2.59, 2.64, 2.64, 2.7, 2.71, 2.83, 2.85]}, "next_atom_beyond_those_A": 3.23, "Voronoi_volume_A3": 14.5, "from_the_nearest_Rh_site_A": 0.07, "Bader_charge_e": 1.18}, "emptiest_Rh_site_before_it_was_emptied": {"height_A": 0.55, "neighbours_A": {"Rh": [2.49, 2.6, 2.6, 2.62, 2.64, 2.64, 2.65, 2.65, 2.69, 2.69]}, "next_atom_beyond_those_A": 3.67, "Voronoi_volume_A3": 14.1}, "nearest_atom_to_that_site_now_A": 1.77, "W_to_that_A": 3.66, "host_atoms_well_off_their_sites": 1, "over_the_lowest_form_eV": {"r²SCAN": 0.35}}, {"form": "G", "W": {"height_A": 0.18, "neighbours_A": {"Rh": [2.67, 2.67, 2.7, 2.73, 2.73, 2.8, 2.8, 2.81, 2.81]}, "next_atom_beyond_those_A": 3.26, "Voronoi_volume_A3": 17.1, "from_the_nearest_Rh_site_A": 0.94, "Bader_charge_e": 1.12}, "emptiest_Rh_site_before_it_was_emptied": {"height_A": 0.55, "neighbours_A": {"Rh": [2.49, 2.6, 2.6, 2.62, 2.64, 2.64, 2.65, 2.65, 2.69, 2.69]}, "next_atom_beyond_those_A": 3.67, "Voronoi_volume_A3": 14.1}, "nearest_atom_to_that_site_now_A": 1.81, "W_to_that_A": 1.81, "over_the_lowest_form_eV": {"r²SCAN": 0.52}}, {"form": "H", "W": {"height_A": 0.92, "neighbours_A": {"Rh": [2.5, 2.51, 2.53, 2.61, 2.7, 2.73, 2.83, 2.84, 2.9, 2.91]}, "next_atom_beyond_those_A": 3.56, "Voronoi_volume_A3": 15.6, "from_the_nearest_Rh_site_A": 0.26, "Bader_charge_e": 1.15}, "emptiest_Rh_site_before_it_was_emptied": {"height_A": 0.55, "neighbours_A": {"Rh": [2.49, 2.6, 2.6, 2.62, 2.64, 2.64, 2.65, 2.65, 2.69, 2.69]}, "next_atom_beyond_those_A": 3.67, "Voronoi_volume_A3": 14.1}, "nearest_atom_to_that_site_now_A": 1.71, "W_to_that_A": 2.39, "host_atoms_well_off_their_sites": 1, "over_the_lowest_form_eV": {"r²SCAN": 0.53}}], "lowest_form_over_the_lowest_state_of_W_here_eV": {"r²SCAN": 1.46, "PBEsol": 1.6, "RPBE": 1.33}, "main_hops": [{"hop": 1, "between_forms": ["D", "H"], "atoms_that_move_A": [["W", 2.25], ["Rh", 1.71], ["Rh", 0.83]], "W_at_the_top": {"height_A": 0.44, "neighbours_A": {"Rh": [2.41, 2.45, 2.51, 2.52, 2.56, 2.67, 2.7]}, "next_atom_beyond_those_A": 3.1, "Voronoi_volume_A3": 14.9, "Bader_charge_e": 1.2}, "top_over_its_two_ends_eV": {"r²SCAN": [0.85, 0.56]}, "top_over_the_lowest_form_eV": {"r²SCAN": 1.1}}, {"hop": 2, "between_forms": ["one that isn't listed", "G"], "atoms_that_move_A": [["Rh", 2.4], ["W", 0.87]], "W_at_the_top": {"height_A": 0.14, "neighbours_A": {"Rh": [2.67, 2.68, 2.69, 2.72, 2.73, 2.76, 2.79, 2.81, 2.83, 2.84]}, "next_atom_beyond_those_A": 3.2, "Voronoi_volume_A3": 16.2, "Bader_charge_e": 1.13}, "top_over_the_lowest_form_eV": {"r²SCAN": 1.1}}, {"hop": 3, "between_forms": ["E", "G"], "atoms_that_move_A": [["W", 1.74]], "W_at_the_top": {"height_A": 0.21, "neighbours_A": {"Rh": [2.59, 2.59, 2.6, 2.6, 2.8, 2.8]}, "next_atom_beyond_those_A": 3.11, "Voronoi_volume_A3": 17.7, "Bader_charge_e": 1.07}, "top_over_its_two_ends_eV": {"r²SCAN": [0.8, 0.62]}, "top_over_the_lowest_form_eV": {"r²SCAN": 1.14}}, {"hop": 4, "between_forms": ["one that isn't listed", "E"], "atoms_that_move_A": [["Rh", 2.64]], "Rh_at_the_top": {"height_A": 0.77, "neighbours_A": {"Rh": [2.43, 2.46, 2.6, 2.61, 3.0, 3.0, 3.05], "W": [2.73]}, "next_atom_beyond_those_A": 3.16, "Voronoi_volume_A3": 17.6, "Bader_charge_e": -0.03}, "top_over_the_lowest_form_eV": {"r²SCAN": 1.2}}, {"hop": 5, "between_forms": ["F", "H"], "atoms_that_move_A": [["Rh", 2.36], ["Rh", 1.8], ["Rh", 0.96]], "Rh_at_the_top": {"height_A": 0.36, "neighbours_A": {"W": [2.38], "Rh": [2.51, 2.59, 2.62, 2.65, 2.67]}, "next_atom_beyond_those_A": 3.03, "Voronoi_volume_A3": 16.5, "Bader_charge_e": -0.15}, "top_over_its_two_ends_eV": {"r²SCAN": [0.85, 0.66]}, "top_over_the_lowest_form_eV": {"r²SCAN": 1.2}}], "lowest_route_along_[1-10]": {"hops_in_a_repeat": 8, "repeat_A": {"[1-10]": 2.69, "[11-4]": 0.0}, "highest_hop": 1, "migration_barrier_eV": {"r²SCAN": 1.1, "PBEsol": 1.11, "RPBE": 1.03}}, "lowest_route_along_[11-4]": {"hops_in_a_repeat": 18, "repeat_A": {"[1-10]": 2.69, "[11-4]": 8.06}, "highest_hop": 5, "migration_barrier_eV": {"r²SCAN": 1.2, "PBEsol": 1.25, "RPBE": 1.13}}}, {"defect": "W as an interstitial, or on a site beside an interstitial Rh atom", "searched": {"PET-MAD": {"starts": 152, "forms": 38, "paths": 591}, "r²SCAN": {"forms": 21, "paths": 15, "further_tops_looked_at": 8}}, "forms": [{"form": "A", "W": {"height_A": 3.57, "neighbours_A": {"Rh": [2.62, 2.65, 2.65, 2.65, 2.65, 2.65, 2.65, 2.66, 2.67, 2.73, 2.74, 2.74]}, "next_atom_beyond_those_A": 3.74, "Voronoi_volume_A3": 13.5, "from_the_nearest_Rh_site_A": 0.04, "Bader_charge_e": 1.21}, "Rh_atom_farthest_off_a_site": {"height_A": 0.34, "neighbours_A": {"Rh": [2.35, 2.35, 2.4, 2.44, 2.52, 2.52, 2.56, 2.56]}, "next_atom_beyond_those_A": 3.35, "Voronoi_volume_A3": 12.8, "from_the_nearest_Rh_site_A": 1.99}, "W_to_that_A": 6.19, "host_atoms_well_off_their_sites": 1, "over_the_lowest_form_eV": {"r²SCAN": 0.0}}, {"form": "B", "W": {"height_A": 3.57, "neighbours_A": {"Rh": [2.62, 2.63, 2.64, 2.66, 2.67, 2.68, 2.68, 2.69, 2.7, 2.72, 2.72, 2.75]}, "next_atom_beyond_those_A": 3.47, "Voronoi_volume_A3": 13.6, "from_the_nearest_Rh_site_A": 0.06, "Bader_charge_e": 1.2}, "Rh_atom_farthest_off_a_site": {"height_A": 0.36, "neighbours_A": {"Rh": [2.35, 2.36, 2.39, 2.44, 2.51, 2.53, 2.55, 2.57]}, "next_atom_beyond_those_A": 3.36, "Voronoi_volume_A3": 12.8, "from_the_nearest_Rh_site_A": 1.99}, "W_to_that_A": 5.81, "host_atoms_well_off_their_sites": 1, "over_the_lowest_form_eV": {"r²SCAN": 0.05}}, {"form": "C", "W": {"height_A": 0.36, "neighbours_A": {"Rh": [2.35, 2.35, 2.37, 2.45, 2.51, 2.51, 2.56, 2.56]}, "next_atom_beyond_those_A": 3.34, "Voronoi_volume_A3": 12.7, "from_the_nearest_Rh_site_A": 2.0, "Bader_charge_e": 1.21}, "over_the_lowest_form_eV": {"r²SCAN": 0.29}}, {"form": "D", "W": {"height_A": 1.7, "neighbours_A": {"Rh": [2.58, 2.6, 2.6, 2.62, 2.66, 2.67, 2.69, 2.7, 2.71, 2.77, 2.88, 3.25]}, "next_atom_beyond_those_A": 3.69, "Voronoi_volume_A3": 14.3, "from_the_nearest_Rh_site_A": 0.08, "Bader_charge_e": 1.16}, "Rh_atom_farthest_off_a_site": {"height_A": 0.37, "neighbours_A": {"Rh": [2.36, 2.36, 2.39, 2.44, 2.51, 2.53, 2.55, 2.58]}, "next_atom_beyond_those_A": 3.35, "Voronoi_volume_A3": 12.8, "from_the_nearest_Rh_site_A": 1.99}, "W_to_that_A": 4.34, "host_atoms_well_off_their_sites": 1, "over_the_lowest_form_eV": {"r²SCAN": 0.32}}, {"form": "E", "W": {"height_A": 1.1, "neighbours_A": {"Rh": [2.51, 2.55, 2.6, 2.65, 2.66, 2.66, 2.68, 2.69, 2.7, 2.78]}, "next_atom_beyond_those_A": 3.18, "Voronoi_volume_A3": 14.6, "from_the_nearest_Rh_site_A": 0.05, "Bader_charge_e": 1.17}, "Rh_atom_farthest_off_a_site": {"height_A": 0.35, "neighbours_A": {"Rh": [2.35, 2.36, 2.4, 2.44, 2.51, 2.53, 2.56, 2.6]}, "next_atom_beyond_those_A": 3.37, "Voronoi_volume_A3": 12.9, "from_the_nearest_Rh_site_A": 1.98}, "W_to_that_A": 4.67, "host_atoms_well_off_their_sites": 1, "over_the_lowest_form_eV": {"r²SCAN": 0.43}}], "lowest_form_over_the_lowest_state_of_W_here_eV": {"r²SCAN": 1.97, "PBEsol": 2.16, "RPBE": 1.82}, "main_hops": [{"hop": 1, "between_forms": ["E", "E"], "atoms_that_move_A": [["Rh", 2.24], ["Rh", 1.96], ["Rh", 1.96]], "Rh_at_the_top": {"height_A": 1.34, "neighbours_A": {"Rh": [2.44, 2.45, 2.45, 2.54, 2.67, 2.7, 2.73, 2.78, 2.85]}, "next_atom_beyond_those_A": 3.16, "Voronoi_volume_A3": 14.4, "Bader_charge_e": 0.01}, "top_over_its_two_ends_eV": {"r²SCAN": [0.71, 0.71]}, "top_over_the_lowest_form_eV": {"r²SCAN": 1.14}}, {"hop": 2, "between_forms": ["E", "C"], "atoms_that_move_A": [["Rh", 2.39], ["Rh", 2.3], ["W", 2.01]], "W_at_the_top": {"height_A": 0.4, "neighbours_A": {"Rh": [2.44, 2.44, 2.46, 2.51, 2.59, 2.59]}, "next_atom_beyond_those_A": 2.88, "Voronoi_volume_A3": 14.8, "Bader_charge_e": 1.24}, "top_over_its_two_ends_eV": {"r²SCAN": [0.73, 0.87]}, "top_over_the_lowest_form_eV": {"r²SCAN": 1.16}}, {"hop": 3, "between_forms": ["D", "one that isn't listed"], "atoms_that_move_A": [["Rh", 2.4], ["Rh", 2.32], ["Rh", 2.07]], "Rh_at_the_top": {"height_A": 1.59, "neighbours_A": {"Rh": [2.38, 2.42, 2.42, 2.54, 2.55, 2.69, 2.7, 2.74, 2.91, 2.93]}, "next_atom_beyond_those_A": 3.42, "Voronoi_volume_A3": 13.5, "Bader_charge_e": -0.02}, "top_over_the_lowest_form_eV": {"r²SCAN": 1.34}}, {"hop": 4, "between_forms": ["one that isn't listed", "one that isn't listed"], "atoms_that_move_A": [["Rh", 2.55]], "Rh_at_the_top": {"height_A": 0.86, "neighbours_A": {"Rh": [2.32, 2.34, 2.39, 2.43, 2.48, 2.68, 2.73]}, "next_atom_beyond_those_A": 3.03, "Voronoi_volume_A3": 13.7, "Bader_charge_e": 0.02}, "top_over_the_lowest_form_eV": {"r²SCAN": 1.34}}, {"hop": 5, "between_forms": ["C", "D"], "atoms_that_move_A": [["Rh", 2.44], ["W", 2.33], ["Rh", 2.08]], "W_at_the_top": {"height_A": 1.02, "neighbours_A": {"Rh": [2.36, 2.41, 2.44, 2.48, 2.56, 2.59, 2.63, 2.72]}, "next_atom_beyond_those_A": 3.2, "Voronoi_volume_A3": 13.8, "Bader_charge_e": 1.21}, "top_over_its_two_ends_eV": {"r²SCAN": [1.14, 1.11]}, "top_over_the_lowest_form_eV": {"r²SCAN": 1.44}}], "lowest_route_along_[1-10]": {"hops_in_a_repeat": 3, "repeat_A": {"[1-10]": 2.69, "[11-4]": 0.0}, "highest_hop": 2, "migration_barrier_eV": {"r²SCAN": 1.16, "PBEsol": 1.18, "RPBE": 1.06}}, "lowest_route_along_[11-4]": {"hops_in_a_repeat": 14, "repeat_A": {"[1-10]": 8.06, "[11-4]": 8.06}, "highest_hop": 5, "migration_barrier_eV": {"r²SCAN": 1.44, "PBEsol": 1.5, "RPBE": 1.3}}}], "result": {"in the perfect crystal": {"carried_in_r²SCAN_by": "W in place of Rh, with one Rh vacancy", "activation_energy_eV": {"r²SCAN": 4.17, "PBEsol": 4.44, "RPBE": 3.9}}, "along [1-10]": {"carried_in_r²SCAN_by": "W in place of Rh, with one Rh vacancy", "activation_energy_eV": {"r²SCAN": 2.56, "PBEsol": 2.7, "RPBE": 2.36}}, "along [11-4]": {"carried_in_r²SCAN_by": "W in place of Rh, with one Rh vacancy", "activation_energy_eV": {"r²SCAN": 2.66, "PBEsol": 2.84, "RPBE": 2.45}}, "segregation_energy_eV_negative_if_bound": {"r²SCAN": -0.17, "PBEsol": -0.17, "RPBE": -0.15}, "easiest_top_over_the_lowest_state_in_the_perfect_crystal_eV": {"r²SCAN": 2.39, "PBEsol": 2.53, "RPBE": 2.21}, "easiest_direction_less_the_perfect_crystal_eV": {"r²SCAN": -1.62, "PBEsol": -1.73, "RPBE": -1.54}, "agreement": "The methods agree on the sign. In r²SCAN, PBEsol and RPBE the activation energy is lower along the boundary. They span 0.19 eV, or 11% of the largest.", "with_the_segregation_energy_counted": {"about": "That difference plus the segregation energy is the change in the activation energy of the flux of W, while it's dilute and in equilibrium with the perfect crystal. A strongly bound one soon fills its sites, and then gains less.", "easiest_direction_less_the_perfect_crystal_eV": {"r²SCAN": -1.78, "PBEsol": -1.91, "RPBE": -1.69}, "agreement": "The methods agree on the sign. In r²SCAN, PBEsol and RPBE that flux has a lower activation energy along the boundary. They span 0.22 eV, or 12% of the largest."}, "log10_rates": {"about": "The common logarithm of (kT/h) exp(−E/kT), per second, with that activation energy as E. The prefactor is assumed, and entropies and correlation are left out, so it may be off by a few powers of ten.", "at_100_C": {"easiest direction": {"r²SCAN": -21.7, "PBEsol": -23.6, "RPBE": -19.0, "spread": 4.6}, "perfect crystal": {"r²SCAN": -43.4, "PBEsol": -47.1, "RPBE": -39.8, "spread": 7.3}}, "at_400_C": {"easiest direction": {"r²SCAN": -6.0, "PBEsol": -7.1, "RPBE": -4.5, "spread": 2.6}, "perfect crystal": {"r²SCAN": -18.1, "PBEsol": -20.1, "RPBE": -16.1, "spread": 4.0}}}}, "structures": {"of": "W in place of Rh, with one Rh vacancy, at the boundary, relaxed in r²SCAN", "cell_A": [[5.3749, 8.0623, 0.0], [-5.3749, 8.0623, 0.0], [0.0, 0.0, 24.6096]], "boundary_at_z_A": 12.3, "symbols": "Rh Rh Rh Rh Rh Rh Rh Rh Rh Rh Rh Rh Rh Rh Rh Rh Rh Rh Rh Rh Rh Rh Rh Rh Rh Rh Rh Rh Rh Rh Rh Rh Rh Rh Rh Rh Rh Rh Rh Rh Rh Rh Rh Rh Rh Rh Rh Rh Rh Rh Rh Rh Rh Rh Rh Rh Rh Rh Rh Rh Rh Rh Rh Rh Rh Rh Rh Rh Rh Rh Rh Rh Rh Rh Rh Rh Rh Rh Rh Rh Rh Rh Rh Rh Rh Rh Rh Rh Rh Rh Rh Rh Rh Rh Rh Rh Rh Rh Rh Rh Rh Rh Rh Rh Rh Rh Rh Rh Rh Rh Rh Rh Rh Rh Rh Rh Rh Rh Rh Rh Rh Rh Rh Rh Rh Rh Rh Rh Rh Rh Rh Rh Rh Rh Rh Rh Rh Rh Rh Rh Rh Rh Rh Rh Rh Rh Rh Rh Rh Rh W", "lowest_form_A": [[-2.02, 10.11, 0.55], [-0.67, 12.27, 1.1], [-2.02, 14.61, 1.68], [-0.67, 10.58, 22.92], [-2.02, 8.24, 23.51], [-0.67, 14.14, 24.06], [0.67, 2.05, 0.55], [2.02, 4.21, 1.1], [0.67, 6.54, 1.68], [2.02, 2.51, 22.92], [0.67, 0.18, 23.51], [2.02, 6.08, 24.06], [0.67, 10.11, 0.55], [2.02, 12.27, 1.1], [0.67, 14.61, 1.68], [2.02, 10.58, 22.92], [0.67, 8.24, 23.51], [2.02, 14.14, 24.06], [3.36, 10.11, 0.55], [4.7, 12.27, 1.1], [3.36, 14.61, 1.68], [4.7, 10.58, 22.92], [3.36, 8.24, 23.51], [4.7, 14.14, 24.06], [-0.67, 8.73, 2.37], [-2.02, 10.98, 3.02], [-0.67, 13.22, 3.6], [-2.02, 15.44, 4.26], [-0.67, 9.62, 4.91], [-2.01, 11.87, 5.54], [-0.67, 14.11, 6.18], [-2.02, 8.25, 6.8], [-0.66, 10.51, 7.42], [-2.0, 12.77, 8.08], [-2.01, 9.16, 9.3], [-0.67, 11.4, 9.96], [-2.01, 13.6, 10.62], [-0.69, 15.93, 11.2], [-2.02, 10.04, 11.76], [-0.68, 14.09, 12.85], [-2.02, 11.96, 13.37], [-0.68, 9.62, 13.98], [-2.02, 15.49, 14.64], [-0.68, 13.23, 15.31], [-2.02, 10.99, 15.9], [-0.68, 8.76, 16.54], [-2.02, 14.58, 17.19], [-0.68, 12.32, 17.81], [-2.02, 10.1, 18.45], [-0.67, 15.94, 19.08], [-2.02, 13.68, 19.7], [-0.68, 11.43, 20.36], [-2.02, 9.21, 20.99], [-0.67, 15.02, 21.59], [-2.02, 12.77, 22.24], [2.01, 0.66, 2.36], [0.67, 2.92, 3.02], [2.02, 5.16, 3.63], [0.67, 7.38, 4.26], [2.02, 1.56, 4.89], [0.67, 3.8, 5.54], [2.02, 6.03, 6.16], [0.66, 0.19, 6.81], [2.01, 2.43, 7.41], [0.68, 4.69, 8.08], [2.03, 6.92, 8.74], [0.66, 1.09, 9.3], [2.02, 3.37, 9.95], [0.67, 5.55, 10.64], [0.67, 1.98, 11.76], [2.01, 6.13, 12.77], [0.67, 3.91, 13.36], [2.01, 1.55, 13.98], [0.67, 7.43, 14.65], [2.01, 5.18, 15.28], [0.67, 2.93, 15.9], [2.01, 0.7, 16.54], [0.67, 6.52, 17.19], [2.01, 4.26, 17.8], [0.67, 2.03, 18.45], [2.02, 7.87, 19.08], [0.67, 5.61, 19.7], [2.01, 3.37, 20.35], [0.67, 1.14, 20.99], [2.01, 6.96, 21.59], [0.67, 4.7, 22.24], [2.02, 8.72, 2.36], [0.67, 10.98, 3.01], [2.01, 13.22, 3.62], [0.67, 15.44, 4.26], [2.01, 9.63, 4.89], [0.67, 11.88, 5.52], [2.02, 14.1, 6.16], [0.68, 8.25, 6.8], [2.03, 10.49, 7.4], [0.66, 12.77, 8.07], [1.99, 14.98, 8.7], [0.7, 9.15, 9.31], [2.01, 11.41, 9.96], [0.66, 13.59, 10.62], [2.02, 15.95, 11.21], [0.74, 9.96, 11.76], [2.01, 14.1, 12.85], [0.67, 11.92, 13.37], [2.01, 9.62, 14.01], [0.67, 15.48, 14.66], [2.02, 13.21, 15.28], [0.67, 10.98, 15.91], [2.02, 8.76, 16.54], [0.67, 14.57, 17.19], [2.01, 12.31, 17.81], [0.67, 10.09, 18.45], [2.02, 15.94, 19.08], [0.67, 13.67, 19.7], [2.01, 11.43, 20.36], [0.67, 9.21, 20.99], [2.01, 15.02, 21.59], [0.67, 12.77, 22.24], [4.7, 8.73, 2.37], [3.36, 10.98, 3.01], [4.7, 13.22, 3.61], [3.36, 15.45, 4.25], [4.7, 9.62, 4.91], [3.36, 11.88, 5.53], [4.7, 14.1, 6.17], [3.36, 8.24, 6.82], [4.7, 10.52, 7.41], [3.35, 12.75, 8.07], [4.71, 14.98, 8.72], [3.35, 9.15, 9.3], [4.7, 11.41, 9.96], [3.36, 13.59, 10.63], [4.73, 15.95, 11.19], [3.29, 9.96, 11.76], [4.7, 14.11, 12.84], [3.36, 11.93, 13.36], [4.7, 9.63, 13.98], [3.36, 15.49, 14.66], [4.71, 13.23, 15.3], [3.36, 10.99, 15.91], [4.7, 8.76, 16.54], [3.36, 14.57, 17.19], [4.7, 12.32, 17.81], [3.36, 10.1, 18.45], [4.7, 15.94, 19.08], [3.36, 13.67, 19.7], [4.7, 11.43, 20.36], [3.36, 9.21, 20.99], [4.7, 15.02, 21.59], [3.36, 12.77, 22.24], [-0.69, 14.97, 8.77]], "top_of_the_easiest_route_A": [[-2.02, 10.11, 0.55], [-0.67, 12.27, 1.1], [-2.02, 14.61, 1.68], [-0.67, 10.58, 22.92], [-2.02, 8.24, 23.51], [-0.67, 14.14, 24.06], [0.67, 2.05, 0.55], [2.02, 4.21, 1.1], [0.67, 6.54, 1.68], [2.02, 2.51, 22.92], [0.67, 0.18, 23.51], [2.02, 6.08, 24.06], [0.67, 10.11, 0.55], [2.02, 12.27, 1.1], [0.67, 14.61, 1.68], [2.02, 10.58, 22.92], [0.67, 8.24, 23.51], [2.02, 14.14, 24.06], [3.36, 10.11, 0.55], [4.7, 12.27, 1.1], [3.36, 14.61, 1.68], [4.7, 10.58, 22.92], [3.36, 8.24, 23.51], [4.7, 14.14, 24.06], [-0.67, 8.72, 2.37], [-2.01, 10.97, 3.02], [-0.66, 13.21, 3.62], [-2.0, 15.43, 4.25], [-0.65, 9.61, 4.9], [-1.99, 11.86, 5.53], [-0.65, 14.09, 6.17], [-1.99, 8.23, 6.79], [-0.64, 10.5, 7.41], [-1.98, 12.73, 8.07], [-0.62, 14.96, 8.72], [-1.97, 9.12, 9.36], [-0.66, 11.38, 10.01], [-1.99, 13.58, 10.6], [-0.57, 15.93, 11.24], [-0.71, 14.06, 12.85], [-2.06, 11.58, 12.48], [-0.78, 9.64, 13.88], [-2.06, 15.5, 14.65], [-0.72, 13.24, 15.28], [-2.04, 11.04, 15.88], [-0.7, 8.79, 16.5], [-2.04, 14.59, 17.19], [-0.7, 12.33, 17.81], [-2.04, 10.11, 18.44], [-0.7, 15.95, 19.09], [-2.04, 13.69, 19.69], [-0.69, 11.44, 20.36], [-2.03, 9.22, 20.98], [-0.68, 15.03, 21.59], [-2.02, 12.77, 22.24], [2.02, 0.66, 2.37], [0.68, 2.9, 3.02], [2.03, 5.15, 3.62], [0.69, 7.37, 4.25], [2.04, 1.54, 4.92], [0.7, 3.8, 5.52], [2.04, 6.02, 6.16], [0.71, 0.18, 6.82], [2.06, 2.42, 7.43], [0.72, 4.65, 8.08], [2.05, 6.88, 8.71], [0.75, 1.07, 9.34], [2.08, 3.28, 10.01], [0.69, 5.44, 10.67], [2.1, 7.85, 11.23], [0.64, 2.02, 11.8], [2.07, 5.96, 12.86], [0.63, 3.93, 13.42], [1.94, 1.66, 14.07], [0.64, 7.44, 14.64], [1.99, 5.18, 15.31], [0.61, 2.98, 15.95], [1.98, 0.73, 16.55], [0.64, 6.53, 17.18], [1.99, 4.27, 17.82], [0.64, 2.05, 18.46], [1.99, 7.89, 19.08], [0.65, 5.63, 19.7], [2.0, 3.38, 20.36], [0.66, 1.15, 21.0], [2.0, 6.96, 21.59], [0.66, 4.71, 22.24], [2.02, 8.72, 2.37], [0.68, 10.97, 3.02], [2.03, 13.21, 3.63], [0.69, 15.43, 4.26], [2.04, 9.6, 4.91], [0.69, 11.86, 5.53], [2.03, 14.07, 6.18], [0.69, 8.24, 6.79], [2.06, 10.5, 7.4], [0.69, 12.73, 8.09], [2.05, 14.95, 8.76], [0.73, 9.16, 9.28], [2.03, 11.39, 9.95], [0.7, 13.57, 10.65], [2.01, 14.92, 12.45], [0.66, 9.98, 11.75], [0.62, 11.98, 13.33], [1.95, 9.64, 13.99], [0.62, 15.51, 14.64], [1.96, 13.27, 15.22], [0.63, 11.03, 15.88], [1.98, 8.78, 16.52], [0.64, 14.6, 17.18], [1.98, 12.35, 17.79], [0.64, 10.11, 18.43], [1.98, 15.94, 19.07], [0.65, 13.69, 19.7], [2.0, 11.45, 20.34], [0.66, 9.22, 20.98], [2.0, 15.03, 21.59], [0.66, 12.77, 22.24], [4.71, 8.72, 2.37], [3.37, 10.97, 3.02], [4.72, 13.21, 3.61], [3.38, 15.43, 4.26], [4.72, 9.6, 4.91], [3.39, 11.86, 5.53], [4.73, 14.07, 6.16], [3.39, 8.24, 6.81], [4.75, 10.49, 7.42], [3.39, 12.73, 8.07], [4.73, 14.93, 8.66], [3.42, 9.13, 9.32], [4.72, 11.38, 9.94], [3.38, 13.56, 10.65], [4.87, 15.83, 11.06], [3.33, 10.02, 11.78], [4.65, 14.14, 12.85], [3.28, 12.04, 13.31], [4.65, 9.66, 14.01], [3.32, 15.52, 14.66], [4.64, 13.25, 15.3], [3.3, 11.02, 15.89], [4.66, 8.78, 16.54], [3.32, 14.61, 17.18], [4.66, 12.35, 17.82], [3.33, 10.11, 18.44], [4.69, 15.94, 19.06], [3.33, 13.69, 19.69], [4.68, 11.44, 20.36], [3.34, 9.22, 20.99], [4.69, 15.03, 21.58], [3.35, 12.77, 22.24], [-2.45, 9.01, 11.86]]}, "run_times": ["search for forms and paths on the learned potential PET-MAD, 28 runs (107 to 153 atoms): 2 to 2,381 s each on 8 vCPUs (AMD EPYC, AMD EPYC 9755, Intel Xeon).", "search for forms and paths on the learned potential PET-MAD, 3 runs (151 to 153 atoms): 55 to 3,463 s each on 16 vCPUs (AMD EPYC, AMD EPYC 9755).", "force constants on the learned potential PET-MAD, from which DFT's optimiser starts, 23 runs (151 to 153 atoms): 39 to 278 s each on 8 vCPUs (AMD EPYC, AMD EPYC 9755, Intel Xeon).", "r²SCAN relaxations of forms, paths and saddles in the DFT code, 28 runs (151 to 153 atoms): 11 to 137 s each on one H100.", "r²SCAN single point, with a search for lower electronic states, in the DFT code, 29 runs (107 to 153 atoms): 35 to 72 s each on one H100.", "PBEsol stresses of the perfect crystal, for its lattice, in the DFT code (1 atoms): 6 s on 16 vCPUs (AMD EPYC).", "PBEsol single point, with a search for lower electronic states, in the DFT code, 11 runs (151 to 153 atoms): 24 to 30 s each on one H100.", "RPBE stresses of the perfect crystal, for its lattice, in the DFT code (1 atoms): 5 s on 16 vCPUs (AMD EPYC).", "RPBE single point, with a search for lower electronic states, in the DFT code, 11 runs (151 to 153 atoms): 26 to 33 s each on one H100.", "r²SCAN single point, with a search for lower electronic states, in the DFT code, 2 runs (108 to 152 atoms): 39 to 58 s each on one H200.", "PBEsol single point, with a search for lower electronic states, in the DFT code (152 atoms): 22 s on one H200.", "RPBE single point, with a search for lower electronic states, in the DFT code (152 atoms): 24 s on one H200.", "r²SCAN relaxations of forms, paths and saddles in the DFT code, 5 runs (107 to 108 atoms): 212 to 485 s each on 8 vCPUs (AMD EPYC, Intel Xeon).", "PBEsol single point, with a search for lower electronic states, in the DFT code, 5 runs (107 to 108 atoms): 139 to 406 s each on 8 vCPUs (AMD EPYC, AMD EPYC 9755, Intel Xeon, Intel Xeon 6975P-C).", "RPBE single point, with a search for lower electronic states, in the DFT code, 5 runs (107 to 108 atoms): 259 to 423 s each on 8 vCPUs (AMD EPYC, AMD EPYC 9755, Intel Xeon, Intel Xeon 6975P-C)."]}